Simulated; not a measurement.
{"formula": "Fr3Rb2AtO6", "space_group": "C2/m", "property": "Bader charges", "method": {"name": "r²SCAN, with Bader's analysis of the density", "program": "our DFT code", "known_error": "In our tests on over 100 crystals, our DFT code's and VASP's mean charges of an element differed by 0.01 e in the median, and by about 0.3 e at most, in perchlorates, where our DFT code's match a calculation with all the electrons."}, "notes": ["A Bader charge is not an oxidation state: in a salt it's usually smaller, and in an alloy it also counts how the atoms share the space.", "Our own script averages the atoms' charges, and gives any maximum of the density on a bond between two like atoms of a non-metal or metalloid to those atoms.", "The values leave out spin–orbit coupling.", "The remaining notes are on the crystal's structure and ground state.", "Nearly all the compounds of At and Fr from which the hull is built are copies of like elements' compounds, so a missing competing phase is likelier than usual.", "Spin–orbit coupling, left out unless a result names it, is strong in At. In our r²SCAN tests it raised four astatides' formation energies by 0.2 eV per At atom, lowered KAtF₄'s by as much, and narrowed the astatides' gaps by up to 0.9 eV.", "The gap in r²SCAN is typically 20 to 30% too narrow, by our tests."], "values": {"mean_charges_e": {"Fr": 0.84, "Rb": 0.84, "At": 3.21, "O": -1.24}, "mean_basin_volumes_Å3": {"Fr": 37.4, "Rb": 26.1, "At": 11.8, "O": 16.9}}, "structure": {"cell": {"a": 6.952, "b": 12.061, "c": 6.957, "beta": 107.96}, "sites": [["Fr", "2a", 0, 0, 0], ["Fr", "4g", 0, 0.3276, 0], ["Rb", "4h", 0, 0.1666, 0.5], ["At", "2d", 0, 0.5, 0.5], ["O", "4i", 0.3254, 0, 0.6877], ["O", "8j", 0.1778, 0.3813, 0.6711]], "relaxed_in": "r²SCAN", "starting_structure": "a guess, made by putting other elements into another crystal's structure, with its cell estimated from like compounds, by learned potentials and a fit to DFT's volumes"}, "ground_state": {"method": "r²SCAN", "program": "our DFT code", "energy_above_hull_meV_per_atom": 3, "magnetic_order": "none"}, "run_times": {"this_property": ["Our DFT code, r²SCAN single point with Bader charges (12 atoms, 135 k-points): 22 s on 4 vCPUs (AMD EPYC)."]}}